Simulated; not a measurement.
{"property": "nucleation of a metal on a surface: a small cluster, flat against heaped", "metal": "Fe", "atoms": 5, "substrate": "monolayer MoSe₂", "series": ["Fe clusters on monolayer MoSe₂, by the number of atoms", "Clusters of 5 atoms on monolayer MoSe₂, by the metal", "Clusters of 5 Fe atoms, by the substrate"], "slab": "It's one free-standing layer. Its cell has 48 atoms.", "method": "Plane-wave PAW DFT, with a dipole correction, a 2×2 k-mesh and 0.03 eV of Gaussian smearing, from which the energies are extrapolated to none. r²SCAN+rVV10 (cutoff 510 eV) chose the structures. PBEsol (420 eV) and rev-vdW-DF2 (420 eV) relaxed those again wherever they give a value, with no wider search. Each of these has its own lattice constant. In the DFT code each final energy had a search for lower electronic states with collinear spins, which doesn't try every magnetic order. There is no spin–orbit, zero-point or thermal term, and no vibrations were calculated. The free atom is in each method's lowest state, which needn't be the real atom's.", "search": "The learned potentials PET-MAD-S v1.6.0 and PET-OMat-S v1.0.0 (with D3) and a third one relaxed 510 random, grown and altered starts, and any that split or came within 4.3 Å of its periodic image was dropped. r²SCAN+rVV10 at 450 eV on a 1×1 k-mesh shifted off Γ began to relax 20 of their low structures, and went on with 8, of which 3 had the full settings. A potential also chose some of the relaxations' steps, but every structure here ends on DFT's own forces (at most 0.06 eV/Å, or 0.08 in the other relaxed methods).", "definitions": "A cluster is heaped if an atom sits on top of others, or stands over 1.2 Å above one and clearly further from the slab, so an upright one counts. Any other is called flat, and can be tilted, puckered or even three-dimensional. Either may be a saddle. One under which a bond of the slab has parted counts apart, as reacted. Reactions, alloying and defects weren't searched for. But for their difference, the energies are of the lower of flat and heaped, and a positive binding is a gain.", "known_errors": "This method missed our own marks against measurements. In r²SCAN+rVV10, dimers' binding on metals had a median error of 47% (0.09 eV; always guessing the measured median gives 34%), too strong in 6 of 14, with the right sign in 10 of 11 changes over 0.1 eV. Lone atoms' binding, nearly all on metals, had a median error of 26% (0.53 eV; always guessing the measured median gives 15%), too strong in 21 of 26, with the right sign in 48 of 62 changes over 0.1 eV. Whether the flat cluster of six is the lower gave the observed wetting in 50 of 59 pairs, and wrongly said 'wets' in 9 and 'does not wet' in 0, while guessing that metals alone are wetted gets 50. No nitride, silica or passivated face was among these. A search of twice the effort from another seed, on 25 random pairs of this sort, ended over 0.1 eV lower for 8 of 129 structures and as much higher for 1 (by at most 1.2 eV, or 11% of that one's binding against free atoms). It found 6 forms that the first hadn't, and missed 3. With a denser mesh (and a metal one layer thicker) or a wider sheet, the binding per atom of 12 clusters of four against free atoms moved by at most 0.09 eV (2%). Heaped less flat moved by at most 0.11 eV (10% of its mean size), but for one case whose new search missed the lowest heap, by 2.0 eV.", "doubts": ["Some of these results are doubtful; see the notes after them."], "note": "Its flat form's atoms differ in height by 1.5 Å, so that form isn't a level layer.", "energies_eV": {"heaped less flat, for the whole cluster (positive if flat is lower)": {"r²SCAN+rVV10": -0.28, "PBEsol": 0.04}, "binding per atom, against lone adatoms": {"r²SCAN+rVV10": 1.01, "PBEsol": 0.95, "rev-vdW-DF2": 1.03}, "binding of the last atom, against a lone adatom": {"r²SCAN+rVV10": 1.7, "PBEsol": 1.06, "rev-vdW-DF2": 1.34}, "energy per atom over the bulk metal": {"r²SCAN+rVV10": 2.21, "PBEsol": 2.3, "rev-vdW-DF2": 2.15}, "binding per atom, against free atoms": {"r²SCAN+rVV10": 2.67, "PBEsol": 3.36, "rev-vdW-DF2": 2.88}, "binding against two clusters, of 3 and 2 atoms": {"r²SCAN+rVV10": 3.07, "PBEsol": 2.74, "rev-vdW-DF2": 2.61}}, "agreement_on_the_sign": {"heaped less flat, for the whole cluster (positive if flat is lower)": "too close to tell, as a value is within 0.05 eV of zero", "binding per atom, against lone adatoms": "all 3 methods agree"}, "changes_of_form": ["In rev-vdW-DF2 the flat cluster became heaped."], "structures_in_r²SCAN+rVV10": {"surface_cell_ang": [[13.22, 0.0], [6.61, 11.44]], "flat": {"shape": "three-dimensional", "raised_atoms": 0, "distances_between_neighbours_ang": [2.33, 2.33, 2.35, 2.36, 2.36, 2.37, 2.37], "each_atom's_nearest_in_the_slab_ang": ["Se 2.46", "Se 2.85", "Se 2.37, Se 2.39, Se 2.46", "Se 2.38, Se 2.40, Se 2.47", "Se 2.45"], "heights_over_the_clean_slab's_highest_atom_but_H_ang": [2.46, 2.91, 1.44, 1.45, 2.46], "largest_move_of_a_slab_atom_but_H_ang": 0.29, "bader_charge_e": 1.22, "atoms'_Hirshfeld_moments_muB": [3.4, 3.4, 2.9, 2.9, 3.4], "moment_of_the_cell_muB": 16.0, "highest_filled_and_lowest_empty_level_on_the_mesh_from_the_vacuum_eV": [-4.28, -3.77], "binding_within_the_cluster_lifted_off_and_frozen_eV": 9.54, "binding_of_that_frozen_cluster_to_the_slab_eV": 3.54, "distance_to_its_periodic_image_ang": 9.6, "atoms_from_its_middle_ang": ["Fe 0.47 1.62 0.32", "Fe -0.68 -0.39 0.77", "Fe 0.19 -1.98 -0.71", "Fe -1.63 1.16 -0.69", "Fe 1.64 -0.41 0.32"], "nearest_slab_atoms_ang": ["Se 0.12 -3.87 -2.15", "Se -3.29 2.04 -2.15", "Se -1.61 -0.93 -1.87", "Se 1.87 -0.83 -2.09", "Se 0.21 2.03 -2.09", "Mo 0.11 -1.84 -3.73", "Mo -1.54 1.02 -3.74"]}, "heaped": {"shape": "three-dimensional", "raised_atoms": 1, "distances_between_neighbours_ang": [2.31, 2.31, 2.33, 2.36, 2.36, 2.37, 2.37, 2.37, 2.72], "each_atom's_nearest_in_the_slab_ang": ["Se 2.65", "Se 2.40", "Se 2.40", "Se 2.48, Se 2.48, Se 2.50", "Se 4.15"], "heights_over_the_clean_slab's_highest_atom_but_H_ang": [2.43, 2.39, 2.39, 1.51, 3.76], "largest_move_of_a_slab_atom_but_H_ang": 0.11, "bader_charge_e": 0.92, "atoms'_Hirshfeld_moments_muB": [3.3, 3.2, 3.2, 2.8, 3.3], "moment_of_the_cell_muB": 16.0, "highest_filled_and_lowest_empty_level_on_the_mesh_from_the_vacuum_eV": [-4.03, -3.55], "binding_within_the_cluster_lifted_off_and_frozen_eV": 10.78, "binding_of_that_frozen_cluster_to_the_slab_eV": 2.58, "distance_to_its_periodic_image_ang": 9.5, "atoms_from_its_middle_ang": ["Fe 0.00 1.46 -0.06", "Fe 1.85 0.07 -0.11", "Fe -1.85 0.07 -0.11", "Fe 0.00 -1.10 -0.99", "Fe 0.00 -0.50 1.26"], "nearest_slab_atoms_ang": ["Se 1.75 -0.20 -2.49", "Se -1.75 -0.20 -2.49", "Se 0.00 -3.14 -2.44", "Se 0.00 2.59 -2.46", "Mo 0.00 -1.20 -4.11"]}}, "lone_adatom": {"binding_against_the_free_atom_eV": {"r²SCAN+rVV10": 1.66, "PBEsol": 2.4, "rev-vdW-DF2": 1.85}, "in_r²SCAN+rVV10": {"each_atom's_nearest_in_the_slab_ang": ["Se 2.26, Se 2.26, Se 2.26, Mo 2.59"], "heights_over_the_clean_slab's_highest_atom_but_H_ang": [1.01], "largest_move_of_a_slab_atom_but_H_ang": 0.2, "bader_charge_e": 0.57, "atoms'_Hirshfeld_moments_muB": [2.5], "moment_of_the_cell_muB": 2.0, "highest_filled_and_lowest_empty_level_on_the_mesh_from_the_vacuum_eV": [-4.53, -3.67]}}, "free_atom's_unpaired_electrons": {"r²SCAN+rVV10": 4.0, "PBEsol": 4.0, "rev-vdW-DF2": 4.0, "HSE06+D3(BJ)": 4.0}, "bulk_metal_cohesive_energy_eV": {"r²SCAN+rVV10": 4.88, "PBEsol": 5.66, "rev-vdW-DF2": 5.03}, "clean_slab_in_r²SCAN+rVV10": {"band_edges_from_the_vacuum_on_a_3x3_mesh_through_Gamma_eV": [-5.58, -4.01]}, "other_runs": "Those of the lone adatom, the clean slab and the other references are in this pair's record of two atoms, and each smaller cluster's in its own.", "notes_on_the_results": {"doubts": ["With 2, 3 and 4 Fe a reacted structure lies lower in r²SCAN+rVV10, so the intact ones that the energies use are only metastable.", "The program questioned the state or energy of the heaped cluster of 4 in HSE06+D3(BJ) (lost_charge_order)."]}, "run_times": ["relaxations with a learned potential, and not DFT, 5 runs (53 atoms): 1 to 11 s each on one shared H100.", "search for a cluster's structures on the learned potential PET-MAD-S v1.6.0 (53 atoms): 248 s on 8 vCPUs (Intel Xeon).", "search for a cluster's structures on the learned potential PET-OMat-S v1.0.0 (53 atoms): 245 s on 8 vCPUs (Intel Xeon).", "r²SCAN+rVV10 points of a first look at a cluster, in the DFT code, 8 runs (53 atoms): 11 to 31 s each on one H100.", "r²SCAN+rVV10 points of a first look at a cluster (first steps chosen on PET-MAD-S v1.6.0, corrected to them), in the DFT code, 7 runs (53 atoms): 19 to 38 s each on one H100.", "r²SCAN+rVV10 points of a first look at a cluster (first steps chosen on PET-OMat-S v1.0.0, corrected to them), in the DFT code, 5 runs (53 atoms): 19 to 30 s each on one H100.", "r²SCAN+rVV10 points that relax a cluster, in the DFT code, 4 runs (53 atoms): 12 to 28 s each on one H100.", "r²SCAN+rVV10 points that relax a cluster (first steps chosen on PET-MAD-S v1.6.0, corrected to them), in the DFT code, 3 runs (53 atoms): 37 to 75 s each on one H100.", "r²SCAN+rVV10 points that relax a cluster (first steps chosen on PET-OMat-S v1.0.0, corrected to them), in the DFT code (53 atoms): 18 s on one H100.", "r²SCAN+rVV10 points that relax a cluster, with the search for lower states (first steps chosen on PET-MAD-S v1.6.0, corrected to them), in the DFT code (53 atoms): 63 s on one H100.", "r²SCAN+rVV10 points that relax a cluster, with the search for lower states, in the DFT code, 2 runs (53 atoms): 61 to 64 s each on one H100.", "PBEsol points that relax a cluster, with the search for lower states (first steps chosen on PET-MAD-S v1.6.0, corrected to them), in the DFT code (53 atoms): 59 s on one H100.", "rev-vdW-DF2 points that relax a cluster, with the search for lower states (first steps chosen on PET-MAD-S v1.6.0, corrected to them), in the DFT code (53 atoms): 79 s on one H100.", "r²SCAN+rVV10 single points of a cluster lifted off its slab, with the search for lower states, in the DFT code, 2 runs (5 atoms): 20 to 24 s each on one H100.", "PBEsol points that relax a cluster, with the search for lower states, in the DFT code (53 atoms): 40 s on one H100.", "rev-vdW-DF2 points that relax a cluster, with the search for lower states, in the DFT code (53 atoms): 33 s on one H100."]}